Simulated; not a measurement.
{"reaction": "SiH(CH3)3 + GeH4 → SiH2(CH3)2 + GeH3CH3", "what": "Exchange of ligands in the gas: CH3 on Si changes places with H on the Ge of GeH4.", "about": "One reaction of two uncharged molecules in the gas. The first is a precursor for atomic layer or chemical vapour deposition, a fragment of one or the product of its earlier exchanges, and the other a co-reactant, etchant, by-product or radical that it may meet. Such reactions run where doses overlap, and are only analogues of those on a surface. The reaction was listed by rule, so the same pair may react faster in another way, and its molecules may never have been made. Each is taken as a monomer, though some, such as BH3 and many of Al's, dimerise. Formulas show which atoms are joined, and no multiple bonds.", "method": {"program": "PySCF 2.15.1, in Gaussian basis sets with density fitting. Elements beyond Kr have scalar-relativistic core potentials, and lighter ones no relativity.", "search": "The learned potential OrbMol-v2 searched each molecule's shapes, conformers and spins. It sought the path from random guesses with the bonds half made, and by drawing the free molecules together, and followed each saddle down on both sides. Isomers of one complex are taken to interconvert freely.", "structures": "The lowest few forms of each molecule and the lowest path's saddles were relaxed in ωB97X-D3(BJ), in def2-TZVP with def2-SVP on C and H. So were that path's intermediates, and the reactants' complex and the deepest one where the potential binds them by over 34 kJ/mol, in one whole spin. That functional also gave the harmonic vibrations (by finite differences), the dipoles, the Mayer bond orders and the Hirshfeld charges, whose free atoms are spherical, spin-restricted Hartree–Fock ones.", "energies": "Single points on those structures in def2-TZVPD, with no counterpoise correction. ωB97M-V is the main method, and each molecule has the spin that is lowest in it. Open shells are unrestricted, and so is a singlet saddle, pair's complex or molecule with a partly filled d shell, where ωB97X-D3(BJ) finds that lower. Those states were tested for stability only in that functional, from which the others start. The d⁰ molecules of Cr, Ru and Os were tested too, unless a doubt says otherwise, but are taken as open shells only where all four functionals prefer that by 8 kJ/mol or more, since exact exchange favours it. Other singlet molecules are restricted and untested. r²SCAN has no exact exchange, and usually puts barriers too low. Spin–orbit coupling is left out, but for the levels of free O, OH and halogen atoms, which are from separate first-order PBE0 runs in our DFT code.", "CCSD(T)": "On restricted Hartree–Fock orbitals with a frozen core, in def2-TZVPP, plus MP2's change on going to def2-QZVPP. It isn't extrapolated to a complete basis. Transition metals' outer s and p shells, and the d shells of Ga to Br and In to I, are correlated in these valence bases with no counterpoise correction, which overbinds their saddles and complexes (by up to 26 kJ/mol, or 39%, in a few tests in MP2).", "thermal_terms": "Ideal gases at 1 bar, of rigid rotors with unscaled harmonic vibrations, each in one conformer. The entropy of modes under about 100 cm⁻¹ is damped by Grimme's formula. All the methods share these terms.", "rates": "Transition-state theory from the free reactants over each saddle, with Eckart's tunnelling. That is in series with their meeting, as hard spheres 5 Å across, and with the products' parting, by detailed balance with such a meeting (or for a single product, with its falling apart at kT/h). They're forward rates, in the limit of high pressure, with any complex in a steady state. An error of 10 kJ/mol changes one eightfold at 300 °C. The shared entropies' error can be tenfold too, and isn't in the spread."}, "known_errors": ["Against measurements on small molecules, ωB97M-V missed three of our five marks. Its reaction enthalpies are off by 7 kJ/mol on average (8%) in 27 cases with no transition metal, which passed, and by 20 (24%) in 14 with one, which missed. Its 16 rates of abstraction are off threefold on average, which passed. Its 12 other rates are off twentyfold, and their changes between like cases by 106%, which missed. The worst are its only two of transition metals: Ti(NMe2)4 with NH3 is ten million times too slow, for no known reason, and Fe(CO)4 with H2, which changes spin, 20,000 times too fast. Its 20 activation energies are off by 7 kJ/mol (42%), which missed. In that order CCSD(T), which lacks that Ti case, is off by 6%, 16%, elevenfold, eightfold and 21%. Four more cases have no calculated rate. Nearly all the rates are of silanes and germanes, and none is of Mo, W, Ru, Rh or Ir, nor of an exchange between centres, a silylation, an addition to an oxo or a transfer of O.", "In 47 random cases with a rate, most of them small, a separate search from other random starts gave one over ten times higher in 1 (2%), by 300,000 times, and over ten times lower in 2.", "DFT refines only the potential's lowest saddle for a stage, unless that fails. "], "molecules": {"SiH(CH3)3": {"spin": "singlet", "reacting_bonds": ["Si–C 1.87 Å, order 1.11"], "charges_e": ["Si +0.36"], "dipole_D": 0.64, "symmetry_number": 3}, "GeH4": {"spin": "singlet", "reacting_bonds": ["Ge–H 1.53 Å, order 0.96"], "charges_e": ["Ge +0.24"], "dipole_D": 0.0, "symmetry_number": 12}, "SiH2(CH3)2": {"spin": "singlet", "reacting_bonds": ["Si–H 1.49 Å, order 0.95"], "charges_e": ["Si +0.34"], "dipole_D": 0.83, "symmetry_number": 2}, "GeH3CH3": {"spin": "singlet", "reacting_bonds": ["Ge–C 1.95 Å, order 1.06"], "charges_e": ["Ge +0.28"], "dipole_D": 0.73, "symmetry_number": 3}}, "reaction_enthalpy_at_298_K_kJ_mol": {"ωB97M-V": 18.6, "PW6B95-D3(BJ)": 16.6, "PBE0-D3(BJ)": 17.7, "r²SCAN-D4": 19.0, "CCSD(T)": 14.6, "range": "4.4 kJ/mol, 25% of their mean size", "signs": "agree"}, "of_which_zero_point_kJ_mol": 2.8, "reaction_entropy_at_298_K_J_mol_K": 18.0, "ωB97M-V_reaction_free_energy_at_1_bar_kJ_mol": {"100 °C": 11.9, "200 °C": 10.1, "300 °C": 8.3, "400 °C": 6.6}, "paths": [{"whole_spin": "singlet", "tries": 128, "path": "The lowest found. A lower one may exist.", "stages": [{"saddle_between": "the reactants' complex and the products' complex, by descents on the potential, whose saddle is like this one", "imaginary_mode_cm-1": "543i", "enthalpy_over_the_free_reactants_at_298_K_kJ_mol": {"ωB97M-V": 324.6, "PW6B95-D3(BJ)": 312.7, "PBE0-D3(BJ)": 308.1, "r²SCAN-D4": 312.5, "CCSD(T)": 328.6, "range": "20.5 kJ/mol, 6% of their mean size", "signs": "agree"}, "of_which_zero_point_kJ_mol": 8.2, "entropy_at_298_K_J_mol_K": -145.8, "parting": ["Si–C 2.19 Å, order 0.59", "Ge–H 1.79 Å, order 0.37"], "forming": ["Si–H 1.68 Å, order 0.45", "Ge–C 2.23 Å, order 0.50"], "other_bonds_between_the_two": ["Si–Ge 2.69 Å, order 0.31"], "charge_on_the_first_reactants_atoms_e": 0.0, "structure_Å": "C 0.00 0.00 0.00; H 0.75 0.66 -0.47; H -0.87 -0.11 -0.67; H 0.44 -1.00 0.11; Si -0.65 0.66 1.64; H -1.76 -0.35 1.84; C -0.23 0.05 3.70; H 0.34 0.38 4.58; H -1.19 0.59 3.81; H -0.41 -1.03 3.77; C -1.56 2.29 1.58; H -2.58 2.14 1.18; H -1.03 3.02 0.95; H -1.65 2.73 2.59; Ge 1.77 0.44 2.80; H 2.44 0.09 1.45; H 0.76 1.55 1.83; H 2.34 1.67 3.52; H 2.17 -0.80 3.68"}]}], "rates": {"°C": [100, 200, 300, 400], "log10_rate_constant_cm3_per_molecule_and_s": {"ωB97M-V": [-59.4, -49.7, -43.4, -38.9], "PW6B95-D3(BJ)": [-57.8, -48.4, -42.3, -37.9], "PBE0-D3(BJ)": [-57.1, -47.9, -41.8, -37.6], "r²SCAN-D4": [-57.7, -48.4, -42.3, -37.9], "CCSD(T)": [-60.0, -50.1, -43.7, -39.2], "range": [2.9, 2.2, 1.9, 1.6]}, "ωB97M-V_log10_chance_per_collision": [-50.0, -40.3, -34.0, -29.5], "ωB97M-V_limited_at_300_°C_by": "a saddle", "ωB97M-V_tunnelling_factor_at_the_highest_saddle": [1.2, 1.1, 1.1, 1.1]}, "run_times": ["search over shapes, conformers and spins, with the learned potential OrbMol-v2, 4 runs (5 to 14 atoms): 10 to 18 s each on 4 vCPUs (AMD EPYC, Intel Xeon).", "ωB97X-D3(BJ) relaxations and vibrations, and single points in four functionals, in PySCF, 4 runs (5 to 14 atoms): 24 to 213 s each on 4 vCPUs (AMD EPYC, Intel Xeon).", "search for a reaction's path, with the learned potential OrbMol-v2, 2 runs (19 atoms): 462 to 758 s each on 16 vCPUs (AMD EPYC).", "ωB97X-D3(BJ) saddle search and vibrations, and single points in four functionals, in PySCF (19 atoms): 705 s on 8 vCPUs (AMD EPYC).", "CCSD(T) in a triple-zeta basis, and MP2 in that and a quadruple-zeta one, in PySCF (19 atoms): 2,684 s on 16 vCPUs (AMD EPYC).", "CCSD(T) in a triple-zeta basis, and MP2 in that and a quadruple-zeta one, in PySCF, 2 runs (11 to 14 atoms): 155 to 525 s each on 8 vCPUs (Intel Xeon).", "CCSD(T) in a triple-zeta basis, and MP2 in that and a quadruple-zeta one, in PySCF, 2 runs (5 to 8 atoms): 44 to 70 s each on 4 vCPUs (AMD EPYC, Intel Xeon)."]}